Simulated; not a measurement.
{"formula": "Ba6Tc2ON6", "space_group": "R-3", "property": "Bader charges", "method": {"name": "r²SCAN, with Bader's analysis of the density", "program": "our DFT code", "known_error": "In our tests on over 100 crystals, our DFT code's and VASP's mean charges of an element differed by 0.01 e in the median, and by about 0.3 e at most, in perchlorates, where our DFT code's match a calculation with all the electrons."}, "notes": ["A Bader charge is not an oxidation state: in a salt it's usually smaller, and in an alloy it also counts how the atoms share the space.", "Our own script averages the atoms' charges, and gives any maximum of the density on a bond between two like atoms of a non-metal or metalloid to those atoms.", "Electrons between the atoms, as in an electride, count as an atom's unless the density has a maximum there.", "The remaining notes are on the crystal's structure and ground state.", "r²SCAN can give a metal moments that are too large, or that the real one lacks, and can choose the wrong order."], "caution": "The crystal's structure or ground state is in some doubt; see the notes after the results.", "structure": {"cell": {"a": 8.12, "c": 17.305}, "sites": [["Ba", "18f", 0.0162, 0.4296, 0.7489], ["Tc", "6c", 0, 0, 0.2509], ["O", "3a", 0, 0, 0], ["N", "18f", 0.0052, 0.2246, 0.2481]], "relaxed_in": "r²SCAN", "starting_structure": "a guess, made by putting other elements into another crystal's structure, and relaxing or resizing it with learned potentials"}, "values": {"mean_charges_e": {"Ba": 1.37, "Tc": 1.07, "O": -1.45, "N": -1.43}, "mean_basin_volumes_Å3": {"Ba": 26.5, "Tc": 21.1, "O": 15.8, "N": 17.7}, "electrons_outside_the_atoms_per_formula_unit": 0.29}, "ground_state": {"method": "r²SCAN", "program": "our DFT code", "energy_above_hull_meV_per_atom": 3, "magnetic_order": "ferromagnetic"}, "notes_on_the_results": {"notes": ["The density has maxima away from the nuclei, whose 0.29 electrons per formula unit belong to no atom.", "The remaining notes are on the crystal's structure and ground state.", "A distortion to a lower symmetry strains the crystal by up to 0.3% and shifts atoms by up to 0.02 Å, which is averaged out in the structure that is given.", "The ground state's Fermi level lies about 0.9 eV above a gap of about 0.8 eV, with 2 electrons between them for every 15 atoms."]}, "run_times": {"this_property": ["Our DFT code, r²SCAN single point with Bader charges (15 atoms, 252 k-points, spin-polarised): 2.2 min on 16 vCPUs (Intel Xeon)."]}}